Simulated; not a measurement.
{"film": "amorphous In–Ga–Zn oxide (In:Ga:Zn = 1:4:1)", "defect": "an oxygen vacancy", "series": "Oxygen vacancies in amorphous In–Ga–Zn oxide (In:Ga:Zn = 1:4:1), from site to site", "method": "Plane-wave PAW DFT in our DFT code, at the one k-point (¼, ¼, ¼) and at the film's own fixed lattice. r²SCAN found the structures, with the middle of a smooth cutoff at 330 eV in the searches and then at 540 eV. HSE06, DD-PBE0 and HISS are single points at those structures, at 510 eV. DD-PBE0 has 1/ε∞ = 0.294 of exact exchange, by the film's calculated ε∞, and HISS is a double range-separated hybrid. An even number of electrons was relaxed without spin, and then tested for a lower magnetic state in r²SCAN, but in the hybrids only at saddles with a narrow gap. \"HSE06, relaxed\" is no single point, but has each structure converged again in HSE06. At each charge DFT relaxed starting structures about the site, and for a full shell that stayed there a learned potential proposed more. The lowest form at the site was taken, which needn't be the lowest in the cell. Where hops were searched, it then settled, step by step, into any lower minimum that it reaches with its electrons kept, either over less than 0.2 eV or, if that minimum is no hop away, by a way no higher than its lowest hop. Values are for the settled form unless they say otherwise. A vacancy lies at that O site of the perfect film which is left over when all O are matched to those by the least movement, so it can move while trapped electrons stay on some of the same metals. An ionised one often settles at another site, and its main level then includes that move. Annealing, which wasn't done, would let an ionised one find lower sites and the glass close up further about it, and so raise its levels. A hop moves an O or H by over 1.5 Å to another site, or changes what an H is bonded to. It keeps any trapped electrons at every minimum and saddle on its way, and in r²SCAN has a barrier back of at least 0.15 eV. Its barrier is r²SCAN's highest saddle over the start, with no zero-point energy or correction for images. Where it has several, those within 0.1 eV of that one were tested too, and some lower ones, as where its prefactor is large. Its rate adds the waiting time over any of them that lengthens the wait by a quarter or more in some method. An untested one may still be the slowest. A rate is along that one way, and counts no time in any minimum but the start. A hop's end may fall further. A single hop may be undone, so these aren't the activation energies of diffusion. Climbing-image nudged elastic bands (NEBs) ran towards the likeliest neighbouring minima. A saddle was sought at each hump, and any that converged was relaxed down both sides, until saddles, or NEBs with no hump, joined the two ends, or a few rounds had run. The lowest hops found are given, with each sort of end in turn. Rates are from harmonic transition-state theory with quantum modes and no thermal expansion, times Skodje and Truhlar's tunnelling factor for a parabolic barrier. A prefactor is one saddle's rate divided by exp(−barrier/kT), so it includes the zero-point energy, which the barrier leaves out. Every method's rate has r²SCAN's prefactor, in which any other mode within 15 cm⁻¹ of zero counts as 15. The modes are the whole cell's, at the lower cutoff. Structures and charges are r²SCAN's. In, Ga and Zn count as bonded to O within 2.65, 2.35 and 2.5 Å, and to H within 2.45, 2.2 and 2.25. A bond to O is broken or made if it passes that by 0.15 Å on both sides. Coordinates are in Å from the O, the vacant site, the H or the middle of two H.", "film's_making": "The film is modelled by 8 cubic, periodic and stoichiometric cells of 174 atoms, with no surface and no hydrogen of their own. A learned potential cooled each from a melt, at 10 K/ps from 1,900 to 700 K, at no pressure. r²SCAN relaxed the cells to zero pressure, though a cube keeps a shear stress of about 1 GPa, and aged them: it put a vacancy (neutral, and +2) or a proton at each O, or a hydride beside each metal atom, relaxed, undid that and relaxed again, and kept any form that was over 0.04 eV lower with no O–O or metal–metal bond. A wider search can still find lower ones. A sputtered or ALD film isn't made so, and its structure may differ.", "known_errors": "At 34 sites r²SCAN's search was repeated with twice the effort and another seed. Of their 50 lowest barriers, 37 stayed within 0.05 eV. The rest moved by a median of 24%, and three several-fold, mostly as the defect began in another form. At the full cutoff and with opposite finite differences, 12 hops' r²SCAN prefactors moved by 0.08 of a decade (root mean square; 20%), but the harmonic approximation itself wasn't tested. Converged again in cells eight times as large, in r²SCAN at the lower cutoff, 61 barriers moved by 0.10 eV (root mean square; 12% of their mean), and most where the defect rearranges the film widely. Nine more had saddles whose filled level lay over r²SCAN's conduction edge or within 0.3 eV of it, and at least four of those ionised. Even with their electrons kept at the defect, the nine fell by 25% on average (17% in HSE06 at those structures), and two by over 75%. At the same structures, 31 r²SCAN barriers differed in VASP by 0.05 eV (root mean square; 6%). Against the RPA at the same structures, 36 barriers of defects with H were on average 12% lower in r²SCAN, and 7 to 8% in HSE06 and DD-PBE0, while HISS's scattered by 12%. For 24 of bare vacancies, the root mean square difference was 5% in HSE06 and DD-PBE0, 10% in r²SCAN and 14% in HISS. ", "lab_check": "We found no measured barrier or rate that is known to be this defect's, so these values are unchecked. Models of films' anneals and transistors' drift that were built on like calculations have missed their tests against measurements.", "cell": {"atoms": "In12 Ga48 Zn12 O102", "side_Å": 12.8, "film's_density_g/cm³": 5.53}, "site": "cell 8, site 91 (InGaZn), an O that was chosen at random, apart from its cell's others", "charges": [{"charge": "+2", "start": {"vacant_O_site_in_the_perfect_film": {"its_metals_(and_how_many_O_each_has)": "Ga at 1.82 Å (4 O), Zn at 1.96 Å (5 O), In at 2.08 Å (6 O)", "Bader_charge_e": -1.28, "electron's_potential_energy_over_the_mean_at_O_eV": 0.36}}, "search": "12 relaxations at neighbouring places, 33 NEBs and 39 saddles", "hops": [{"hop": "the vacancy moves", "saddles_on_the_way": 3, "at_the_highest": "a rearrangement on the way", "film's_change": {"furthest_move": "O by 2.20 Å", "move_over_0.5_Å": "4 O, 5 Ga and 1 Zn", "bonds_broken": "7 Ga–O", "bonds_made": "1 In–O and 6 Ga–O"}, "saddle": {"its_unstable_mode_moves_most": "Ga", "moving_O's_metals": "Ga at 1.82 Å (4 O), In at 2.11 Å (5 O)", "atoms_within_3.5_Å_of_the_moving_O_xyz": "O 0.00 0.00 0.00; Ga -1.73 -0.54 0.19; In 1.14 0.31 -1.75; Ga 1.04 1.92 1.18; Ga 1.09 -1.12 2.14; O 2.30 1.45 -0.23; O 0.87 0.65 2.57; O -0.12 3.01 0.24; O -2.33 -0.51 1.91; O 2.43 -1.25 -1.44; O -2.33 -2.19 -0.49; O -3.11 0.14 -0.89; O 0.15 -2.60 2.13; O 2.77 -1.23 1.57; O 0.70 2.19 -2.59", "imaginary_wavenumber_cm⁻¹": 121}, "end": {"metals_about_the_emptied_site": "Ga3Zn"}, "end_over_the_start_eV": {"r²SCAN": -0.98, "HSE06": -1.06, "DD-PBE0": -1.1, "HISS": -1.24, "HSE06, relaxed": -1.06}, "barrier_eV": {"r²SCAN": 0.64, "HSE06": 0.69, "DD-PBE0": 0.72, "HISS": 0.8, "HSE06, relaxed": 0.68}, "barrier's_range_across_methods": {"eV": 0.16, "percent_of_their_mean": 23}, "zero-point_change_eV": -0.04, "rates": {"100 °C": {"prefactor_THz": 64.0, "log10_of_the_rate_per_second": {"r²SCAN": 5.1, "HSE06": 4.4, "DD-PBE0": 4.1, "HISS": 3.0, "HSE06, relaxed": 4.6}, "range_in_decades": 2.2}, "250 °C": {"prefactor_THz": 59.0, "log10_of_the_rate_per_second": {"r²SCAN": 7.6, "HSE06": 7.1, "DD-PBE0": 6.9, "HISS": 6.0, "HSE06, relaxed": 7.2}, "range_in_decades": 1.5}, "400 °C": {"prefactor_THz": 57.0, "log10_of_the_rate_per_second": {"r²SCAN": 9.0, "HSE06": 8.6, "DD-PBE0": 8.4, "HISS": 7.8, "HSE06, relaxed": 8.6}, "range_in_decades": 1.2}}}, {"hop": "the vacancy moves", "saddles_on_the_way": 2, "at_the_highest": "a rearrangement on the way", "film's_change": {"furthest_move": "O by 2.20 Å", "move_over_0.5_Å": "3 O and 2 Ga", "bonds_broken": "6 Ga–O", "bonds_made": "1 In–O, 3 Ga–O and 1 Zn–O"}, "saddle": {"its_unstable_mode_moves_most": "Ga", "moving_O's_metals": "Ga at 1.90 Å (4 O), Ga at 1.91 Å (4 O), Ga at 2.10 Å (5 O)", "atoms_within_3.5_Å_of_the_moving_O_xyz": "O 0.00 0.00 0.00; Ga 1.07 -0.67 1.42; Ga -0.65 1.75 -0.37; Ga -1.26 -1.68 0.20; Ga 0.73 0.20 -2.35; O 0.43 -2.31 0.80; O -0.86 -0.61 -2.50; O 0.64 1.92 -1.81; O -2.88 -0.73 0.34; O -0.33 2.83 1.04; O -2.25 1.63 -1.29; O 2.89 -0.46 1.26; O 0.43 -0.54 3.11; O -1.66 -2.89 -1.07", "imaginary_wavenumber_cm⁻¹": 97}, "end": {"metals_about_the_emptied_site": "Ga3"}, "end_over_the_start_eV": {"r²SCAN": -0.11, "HSE06": -0.09, "DD-PBE0": -0.09, "HISS": -0.16, "HSE06, relaxed": -0.09}, "barrier_eV": {"r²SCAN": 0.65, "HSE06": 0.65, "DD-PBE0": 0.66, "HISS": 0.61, "HSE06, relaxed": 0.65}, "barrier's_range_across_methods": {"eV": 0.05, "percent_of_their_mean": 8}, "zero-point_change_eV": -0.02, "rates": {"100 °C": {"prefactor_THz": 52.0, "log10_of_the_rate_per_second": {"r²SCAN": 4.9, "HSE06": 5.0, "DD-PBE0": 4.8, "HISS": 5.5, "HSE06, relaxed": 5.0}, "range_in_decades": 0.7}, "250 °C": {"prefactor_THz": 53.0, "log10_of_the_rate_per_second": {"r²SCAN": 7.4, "HSE06": 7.5, "DD-PBE0": 7.4, "HISS": 7.9, "HSE06, relaxed": 7.5}, "range_in_decades": 0.5}, "400 °C": {"prefactor_THz": 54.0, "log10_of_the_rate_per_second": {"r²SCAN": 8.8, "HSE06": 8.9, "DD-PBE0": 8.8, "HISS": 9.2, "HSE06, relaxed": 8.9}, "range_in_decades": 0.4}}}, {"hop": "the vacancy moves", "saddles_on_the_way": 1, "film's_change": {"furthest_move": "O by 3.01 Å", "move_over_0.5_Å": "3 O, 3 Ga and 1 Zn", "bonds_broken": "1 In–O and 5 Ga–O", "bonds_made": "1 In–O, 3 Ga–O and 2 Zn–O"}, "saddle": {"its_unstable_mode_moves_most": "O", "moving_O's_metals": "Ga at 1.80 Å (4 O), Ga at 1.91 Å (5 O)", "atoms_within_3.5_Å_of_the_moving_O_xyz": "O 0.00 0.00 0.00; Ga -0.49 -1.20 -1.25; Ga 0.64 1.50 -0.99; O 0.33 0.29 -2.51; O 0.72 2.61 0.59; O 2.75 0.45 0.63; O -2.05 -2.10 -0.83; Ga 1.89 1.76 1.64; In 2.58 -1.49 1.25; O -1.81 -1.69 2.10; Ga -2.70 -0.14 1.85; O 0.39 -2.35 -2.45; O -0.34 2.89 -1.91; O -1.85 1.24 2.69", "imaginary_wavenumber_cm⁻¹": 43}, "end": {"metals_about_the_emptied_site": "Ga3"}, "end_over_the_start_eV": {"r²SCAN": -0.57, "HSE06": -0.61, "DD-PBE0": -0.62, "HISS": -0.69, "HSE06, relaxed": -0.6}, "barrier_eV": {"r²SCAN": 0.82, "HSE06": 0.85, "DD-PBE0": 0.86, "HISS": 0.91, "HSE06, relaxed": 0.85}, "barrier's_range_across_methods": {"eV": 0.09, "percent_of_their_mean": 11}, "zero-point_change_eV": -0.02, "rates": {"100 °C": {"prefactor_THz": 16.0, "log10_of_the_rate_per_second": {"r²SCAN": 2.2, "HSE06": 1.8, "DD-PBE0": 1.6, "HISS": 0.9, "HSE06, relaxed": 1.7}, "range_in_decades": 1.2}, "250 °C": {"prefactor_THz": 16.0, "log10_of_the_rate_per_second": {"r²SCAN": 5.3, "HSE06": 5.1, "DD-PBE0": 4.9, "HISS": 4.5, "HSE06, relaxed": 5.0}, "range_in_decades": 0.9}, "400 °C": {"prefactor_THz": 16.0, "log10_of_the_rate_per_second": {"r²SCAN": 7.1, "HSE06": 6.9, "DD-PBE0": 6.8, "HISS": 6.4, "HSE06, relaxed": 6.8}, "range_in_decades": 0.7}}}]}, {"charge": "0", "start": {"vacant_O_site_in_the_perfect_film": {"its_metals_(and_how_many_O_each_has)": "Ga at 1.82 Å (4 O), Zn at 1.96 Å (5 O), In at 2.08 Å (6 O)", "Bader_charge_e": -1.28, "electron's_potential_energy_over_the_mean_at_O_eV": 0.36}, "trapped_electrons": {"in_a_bond_whose_level_is_mixed_with_r²SCAN's_highest_valence_state,_or_lies_under_it": "In with 3 O (and gains 0.62 e), Ga with 3 O (and gains 0.60 e)", "closest_of_those_metals": "In–Ga at 2.67 Å, against 3.41 in the perfect film"}}, "search": "13 relaxations at neighbouring places, 11 NEBs and 16 saddles", "ionising": "It can give electrons to the conduction band. In r²SCAN the lowest such way found has its top 1.80 eV over the start. That is only an upper bound, and has no rate, since the band lies well over its true edge at this k-point. That way is lower than any hop that was found at this charge, so in r²SCAN it would probably ionise first.", "hops": [{"hop": "the vacancy moves", "saddles_on_the_way": 1, "film's_change": {"furthest_move": "O by 2.37 Å", "move_over_0.5_Å": "2 O, 1 In and 1 Ga", "bonds_broken": "4 Ga–O", "bonds_made": "3 In–O, 2 Ga–O and 1 Zn–O"}, "saddle": {"its_unstable_mode_moves_most": "O", "moving_O's_metals": "Ga at 1.87 Å (4 O), Zn at 1.94 Å (4 O), Ga at 2.16 Å (4 O), In at 2.43 Å (5 O)", "atoms_within_3.5_Å_of_the_moving_O_xyz": "O 0.00 0.00 0.00; Ga -1.48 0.61 0.97; Zn -0.06 -1.93 -0.16; Ga 0.26 0.89 -1.95; In 1.46 0.47 1.89; O 2.61 0.91 -0.08; O -0.13 2.61 -1.45; O -3.00 -0.05 0.22; O -1.64 2.47 0.96; O 1.32 2.53 1.37; O 1.56 -2.85 0.73; O -1.75 -2.82 0.37; O 2.30 -1.72 -1.80", "imaginary_wavenumber_cm⁻¹": 324}, "end": {"trapped_electrons": {"of_the_highest_filled_level": "Ga with 3 O has 31% (and gains 0.96 e), Ga with 5 O has 7% (and gains 0.22 e), Zn with 4 O has 5% (and gains 0.07 e)", "closest_of_those_metals": "Ga–Ga at 2.52 Å, against 2.74 in the perfect film"}, "metals_about_the_emptied_site": "Ga3Zn"}, "end_over_the_start_eV": {"r²SCAN": 0.87, "HSE06": 0.9, "DD-PBE0": 0.91, "HISS": 0.9, "HSE06, relaxed": 0.9}, "barrier_eV": {"r²SCAN": 2.06, "HSE06": 2.32, "DD-PBE0": 2.5, "HISS": 2.78, "HSE06, relaxed": 2.31}, "barrier's_range_across_methods": {"eV": 0.72, "percent_of_their_mean": 30}, "zero-point_change_eV": -0.07, "rates": {"100 °C": {"prefactor_THz": 700.0, "log10_of_the_rate_per_second": {"HSE06": -16.5, "DD-PBE0": -18.9, "HISS": -22.7, "HSE06, relaxed": -16.4}, "range_in_decades": 6.3}, "250 °C": {"prefactor_THz": 560.0, "log10_of_the_rate_per_second": {"HSE06": -7.6, "DD-PBE0": -9.3, "HISS": -12.0, "HSE06, relaxed": -7.5}, "range_in_decades": 4.5}, "400 °C": {"prefactor_THz": 510.0, "log10_of_the_rate_per_second": {"HSE06": -2.6, "DD-PBE0": -4.0, "HISS": -6.1, "HSE06, relaxed": -2.6}, "range_in_decades": 3.5}}, "notes": ["At the saddle, in r²SCAN, the highest filled level lies over the conduction edge or within 0.3 eV of it, so in a larger cell the band may take its electrons.", "At the saddle, in HISS, two electrons are unpaired, though the structure was found without spin."]}]}], "note_on_the_runs": "A run of rough relaxations has up to four, with the time of all and the steps of the longest.", "run_times": ["rough r²SCAN relaxations of a search, in our DFT code, 7 runs (173 atoms): 93 to 519 s each on 8 vCPUs (AMD EPYC).", "rough r²SCAN bands, with their saddles and descents, in our DFT code, 44 runs (173 atoms): 236 to 1,454 s each on 8 vCPUs (AMD EPYC, Intel Xeon).", "r²SCAN saddle search and single point, in our DFT code, 5 runs (173 atoms): 217 to 360 s each on 8 vCPUs (AMD EPYC).", "single points in HSE06, DD-PBE0, HISS, with the search for lower states, in our DFT code, 8 runs (173 atoms): 39 to 269 s each on one H100.", "HSE06 saddle search and single point, in our DFT code, 4 runs (173 atoms): 29 to 36 s each on one H100.", "r²SCAN relaxation and single point, in our DFT code, 4 runs (173 atoms): 148 to 502 s each on 8 vCPUs (AMD EPYC, Intel Xeon).", "HSE06 relaxation and single point, in our DFT code, 4 runs (173 atoms): 24 to 28 s each on one H100.", "the whole cell's rough r²SCAN force constants, by finite differences, in our DFT code, 7 runs (173 atoms): 175 to 224 s each on one H100.", "single points in r²SCAN, HSE06, DD-PBE0, HISS, with the search for lower states, in our DFT code, 2 runs (173 atoms): 39 to 40 s each on one H100."]}